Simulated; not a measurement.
{"formula": "Mg2Cu6As5", "space_group": "I4/mmm", "property": "Bader charges", "method": {"name": "r²SCAN, with Bader's analysis of the density", "program": "our DFT code", "known_error": "In our tests on over 100 crystals, our DFT code's and VASP's mean charges of an element differed by 0.01 e in the median, and by about 0.3 e at most, in perchlorates, where our DFT code's match a calculation with all the electrons."}, "notes": ["Sites are numbered by element in the order of the structure's list, and are given only where an element's atoms differ by 0.05 e or more.", "A Bader charge is not an oxidation state: in a salt it's usually smaller, and in an alloy it also counts how the atoms share the space.", "Our own script averages the atoms' charges, and gives any maximum of the density on a bond between two like atoms of a non-metal or metalloid to those atoms.", "Electrons between the atoms, as in an electride, count as an atom's unless the density has a maximum there."], "structure": {"cell": {"a": 3.823, "c": 29.284}, "sites": [["Mg", "4e", 0, 0, 0.152], ["Cu", "4d", 0, 0.5, 0.25], ["Cu", "8g", 0, 0.5, 0.0532], ["As", "2a", 0, 0, 0], ["As", "4e", 0, 0, 0.3022], ["As", "4e", 0, 0, 0.3952]], "relaxed_in": "r²SCAN", "starting_structure": "a guess, made by putting other elements into a structure that a learned potential had relaxed, and scaling its cell"}, "values": {"mean_charges_e": {"Mg": 1.66, "Cu": 0.19, "As": -0.9}, "charges_of_unlike_sites_e": {"As1": -0.51, "As2": -1.0, "As3": -0.99}, "mean_basin_volumes_Å3": {"Mg": 7.1, "Cu": 13.1, "As": 24.2}}, "ground_state": {"method": "r²SCAN", "program": "our DFT code", "energy_above_hull_meV_per_atom": 160, "magnetic_order": "none"}, "run_times": {"this_property": ["Our DFT code, r²SCAN single point with Bader charges (13 atoms, 400 k-points): 59 s on 4 vCPUs (Intel Xeon)."]}}